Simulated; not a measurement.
{"property": "segregation of a dopant, solute or vacancy to a planar fault", "host": "Ta", "host_structure": "bcc", "fault": "coherent twin boundary on (1 1 2)", "guest": "Co on a site of Ta", "series": ["Guests on sites of Ta at the coherent twin boundary on (1 1 2) in bcc Ta"], "definition": "A segregation energy is that of the cell with the guest at a site, less that with it at the reference, 8.8 Å from the fault's middle. A negative one means that the fault binds the guest. The crystal is mirrored across the boundary. As the clean fault relaxed, its two sides moved 0.5 Å sideways from the ideal structure's.", "method": "r²SCAN, with plane waves and PAW, in a fixed periodic cell of 156 sites, in which the faults lie 18 Å apart and the guest 9.3 Å from its images. The learned potential PET-MAD, which knows no charge, relaxed 15 starts, with the guest or its neighbours pushed off each site. r²SCAN relaxed every atom, from each ideal site, keeping each start's symmetry, with each grain's centre held sideways. The plane waves faded out smoothly about a cutoff of 510 eV, with Gaussian smearing of 0.2 eV, and energies are taken to zero width. It was relaxed on 4×4×1 k-points, and its energy is on 7×6×2 (generalised). The DFT code's search for lower electronic states ran on each final structure, on the coarser mesh, and included magnetic ones. PBEsol and RPBE repeated the main sites as single points on r²SCAN's structures, at 390 and 390 eV. The structures were scaled by 0.993 for PBEsol and 1.010 for RPBE, which brings the pure host to that functional's own volume. There is no spin–orbit coupling, and no vibration or temperature. Neighbours are listed out to 3.49 Å, or to 1.22 times the nearest one's distance if that is more.", "known_errors": "These segregation energies haven't been checked against measurements. Wider or longer cells, or denser k-meshes, moved the energies of ten substitutional solutes in nonmagnetic elemental metals by 0.005 eV (5%) on average, and at most by 0.02. Larger cells weren't tried in compounds. A search with three times the starts and no symmetry changed one of 13 cases drawn at random, none of them an interstitial, by over 0.01 eV. That was Ni in TiN, by 0.06, which can leave its site in several directions. A metal's expansion is an estimate, corrected by the finer mesh's stress and a guessed stiffness, and can differ by 0.05 Å from its relaxed structure's.", "doubts": ["Some of these results are doubtful; see the notes after them."], "segregation_energy_on_the_site_nearest_the_fault's_middle_eV": {"r2SCAN": 0.148, "PBEsol": 0.036, "RPBE": 0.071}, "agreement": "The methods agree on the sign. They span 0.112, or 132% of their mean size.", "lowest_site_near_the_fault": {"height_ang": -2.08, "segregation_energy_eV": {"r2SCAN": -0.035, "PBEsol": 0.03, "RPBE": 0.022}}, "sites": [{"height_ang": -0.67, "segregation_energy_eV": {"r2SCAN": 0.148, "PBEsol": 0.036, "RPBE": 0.071}, "r2SCAN": {"without_the_guest": {"neighbours_ang": "1 Ta at 2.810, 2 Ta at 2.856, 2 Ta at 2.862, 1 Ta at 2.909, 4 Ta at 3.054, 1 Ta at 3.258, 2 Ta at 3.385", "bader_charge_e": 0.02}, "neighbours_ang": "1 Ta at 2.696, 1 Ta at 2.704, 2 Ta at 2.738, 1 Ta at 2.765, 1 Ta at 2.800, 2 Ta at 3.030, 2 Ta at 3.149, 1 Ta at 3.214, 2 Ta at 3.340", "move_off_the_site_ang": 0.16, "bader_charge_e": -0.82, "moment_muB": 1.33, "segregation_on_the_coarser_mesh_eV": 0.167}}, {"height_ang": -2.08, "segregation_energy_eV": {"r2SCAN": -0.035, "PBEsol": 0.03, "RPBE": 0.022}, "r2SCAN": {"without_the_guest": {"neighbours_ang": "1 Ta at 2.810, 1 Ta at 2.824, 2 Ta at 2.843, 2 Ta at 2.856, 2 Ta at 2.862, 1 Ta at 3.281, 2 Ta at 3.289, 2 Ta at 3.385", "bader_charge_e": -0.04}, "neighbours_ang": "1 Ta at 2.728, 1 Ta at 2.751, 3 Ta at 2.759, 1 Ta at 2.776, 2 Ta at 2.812, 1 Ta at 3.261, 2 Ta at 3.310, 2 Ta at 3.416", "move_off_the_site_ang": 0.04, "bader_charge_e": -0.81, "moment_muB": 1.51, "segregation_on_the_coarser_mesh_eV": -0.02}}, {"height_ang": -3.38, "segregation_energy_eV": {"r2SCAN": 0.101}, "r2SCAN": {"without_the_guest": {"neighbours_ang": "2 Ta at 2.843, 3 Ta at 2.862, 2 Ta at 2.868, 1 Ta at 2.909, 1 Ta at 3.258, 2 Ta at 3.289, 2 Ta at 3.301, 1 Ta at 3.318", "bader_charge_e": 0.02}, "neighbours_ang": "1 Ta at 2.765, 2 Ta at 2.781, 1 Ta at 2.794, 3 Ta at 2.799, 1 Ta at 2.835, 1 Ta at 3.281, 2 Ta at 3.307, 1 Ta at 3.323, 2 Ta at 3.334", "move_off_the_site_ang": 0.01, "bader_charge_e": -0.78, "moment_muB": 1.44, "segregation_on_the_coarser_mesh_eV": 0.109}}, {"height_ang": -7.44, "segregation_energy_eV": {"r2SCAN": -0.021}, "r2SCAN": {"without_the_guest": {"neighbours_ang": "7 Ta at 2.862, 1 Ta at 2.866, 3 Ta at 3.302, 3 Ta at 3.309", "bader_charge_e": 0.0}, "neighbours_ang": "1 Ta at 2.776, 2 Ta at 2.785, 4 Ta at 2.790, 1 Ta at 2.795, 1 Ta at 3.313, 1 Ta at 3.319, 4 Ta at 3.341", "move_off_the_site_ang": 0.0, "bader_charge_e": -0.81, "moment_muB": 1.41, "segregation_on_the_coarser_mesh_eV": -0.019}}, {"height_ang": -8.79, "role": "the reference", "stands_at_eV": 0.0, "r2SCAN": {"without_the_guest": {"neighbours_ang": "8 Ta at 2.862, 6 Ta at 3.307", "bader_charge_e": 0.0}, "neighbours_ang": "2 Ta at 2.779, 4 Ta at 2.790, 2 Ta at 2.796, 2 Ta at 3.315, 4 Ta at 3.343", "move_off_the_site_ang": 0.0, "bader_charge_e": -0.82, "moment_muB": 1.4}}], "relaxation_volume_at_the_reference_from_the_cell's_pressure_r2SCAN_ang3": -6.9, "clean_fault_r2SCAN": {"energy_mJ_per_m2": 255, "expansion_along_the_normal_ang": 0.04, "volume_for_each_site_ang3": 18.09}, "perfect_crystal_r2SCAN": {"space_group": "Im-3m (229)", "unstrained_cell_to_which_the_indices_refer": {"a_ang": 3.305, "b_ang": 3.305, "c_ang": 3.305, "alpha": 90.0, "beta": 90.0, "gamma": 90.0}, "bulk_modulus_at_fixed_shape_and_sites_GPa": 200}, "structures_r2SCAN": {"about": "The atoms are those nearest the guest, in Å from it, with z along the fault's normal.", "cell_ang": [[0.0, -9.348, 0.0], [8.587, 4.674, 0.0], [0.0, 0.0, 35.15]], "at_a_height_of_-0.67_ang": ["Co 0.000 0.000 0.000", "Ta -2.694 0.000 0.107", "Ta -0.964 0.000 -2.526", "Ta 0.883 -2.277 -1.237", "Ta 0.883 2.277 -1.237", "Ta -0.405 0.000 2.735", "Ta 2.797 0.000 0.136", "Ta -1.330 2.320 1.425", "Ta -1.330 -2.320 1.425", "Ta 1.530 -2.322 1.477", "Ta 1.530 2.322 1.477", "Ta 1.905 0.000 -2.589", "Ta -1.964 2.377 -1.284", "Ta -1.964 -2.377 -1.284", "Ta 2.434 0.000 2.914", "Ta -3.304 0.000 2.837", "Ta -0.005 -2.336 -3.908", "Ta -0.005 2.336 -3.908", "Ta 3.760 -2.316 -1.246", "Ta 3.760 2.316 -1.246", "Ta -3.842 0.000 -2.558", "Ta 0.066 4.674 0.137", "Ta 0.476 -2.321 4.148", "Ta 0.476 2.321 4.148", "Ta -4.193 2.338 1.471", "Ta -4.193 -2.338 1.471"], "at_the_reference": ["Co 0.000 0.000 0.000", "Ta 0.939 0.000 2.615", "Ta -0.939 0.000 -2.615", "Ta 0.924 -2.284 -1.310", "Ta -0.924 2.284 1.310", "Ta 0.924 2.284 -1.310", "Ta -0.924 -2.284 1.310", "Ta 2.796 0.000 -0.003", "Ta -2.796 0.000 0.003", "Ta 1.906 0.000 -2.712", "Ta -1.906 0.000 2.712", "Ta 1.939 -2.363 1.353", "Ta -1.939 2.363 -1.353", "Ta 1.939 2.363 1.353", "Ta -1.939 -2.363 -1.353", "Ta 0.008 -2.334 4.016", "Ta -0.008 -2.334 -4.016", "Ta 0.008 2.334 4.016", "Ta -0.008 2.334 -4.016", "Ta -3.796 2.341 1.335", "Ta 3.796 -2.341 -1.335", "Ta -3.796 -2.341 1.335", "Ta 3.796 2.341 -1.335", "Ta 3.815 0.000 2.677", "Ta -3.815 0.000 -2.677", "Ta 0.000 -4.674 0.000"]}, "notes_on_the_results": {"doubts": ["In PBEsol the largest moments at the main sites are 0, 0 and 0 μB, unlike r²SCAN's, so its energies are of another magnetic state.", "In RPBE the largest moments at the main sites are 0, 0 and 0.82 μB, unlike r²SCAN's, so its energies are of another magnetic state."]}, "run_times": ["r²SCAN relaxation of the perfect crystal, in the DFT code (1 atoms): 18 s on 8 vCPUs (AMD EPYC).", "a search of a boundary's structures on the learned potential PET-MAD (26 atoms): 58 s on 16 vCPUs (AMD EPYC).", "r²SCAN relaxation of a fault, with single points of it and of the perfect crystal, in the DFT code, in which at least one calculation stopped for want of memory (26 atoms): 2,275 s on 16 vCPUs (AMD EPYC).", "a search of a guest's sites and forms on the learned potential PET-MAD (156 atoms): 39 s on 16 vCPUs (Intel Xeon).", "r²SCAN runs of the wide cell without a guest, in the DFT code, 2 runs (156 atoms): 406 to 1,662 s each on 16 vCPUs (AMD EPYC).", "r²SCAN relaxation and single point of a guest at one site, in the DFT code (156 atoms): 10,656 s on 32 vCPUs (Intel Xeon).", "r²SCAN relaxation and single point of a guest at one site, in the DFT code, 4 runs (156 atoms): 170 to 216 s each on one H100.", "PBEsol search for the perfect crystal's volume, in the DFT code (1 atoms): 7 s on 8 vCPUs (AMD EPYC).", "PBEsol single points on r²SCAN's structures, in the DFT code, 3 runs (156 atoms): 65 to 83 s each on one H100.", "RPBE search for the perfect crystal's volume, in the DFT code (1 atoms): 6 s on 8 vCPUs (AMD EPYC).", "RPBE single points on r²SCAN's structures, in the DFT code, 3 runs (156 atoms): 86 to 113 s each on one H100."]}